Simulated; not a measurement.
{"solid": "Ti7P4", "about": "A crystal that was tested as a rival to conductors in their atomic layer deposition. It may be unstable, or no solid at these temperatures. It was relaxed from a database's structure, with no shaking. No other forms were searched, so this needn't be the lowest or the usual one.", "method": "Plane-wave PAW DFT, with no Hubbard U or spin–orbit coupling. rev-vdW-DF2 made the structures, and the other functionals are single points on those. Each energy had a search for lower electronic states, and is extrapolated to no smearing. optB88-vdW is close kin to rev-vdW-DF2, so their agreement shows little, and RPBE has no dispersion, which leaves layered and molecular crystals strained or unbound. Every functional's thermal terms come from rev-vdW-DF2's harmonic phonons (by phonopy), at a fixed volume, with no electronic, magnetic or configurational entropy. Melting, sublimation and other changes of phase are ignored.", "lab_check": "This sort of solid hasn't been checked against measurements here.", "formation_in_eV_an_atom": {"from": "solid Ti and black phosphorus", "static_energy": {"rev-vdW-DF2": -1.174, "r²SCAN+rVV10": -1.26, "optB88-vdW": -1.144, "RPBE": -1.123}, "agreement_on_that": "The methods agree on the sign, and range over 0.14 eV an atom, or 12% of their mean.", "enthalpy_at_298_K": {"rev-vdW-DF2": -1.171, "r²SCAN+rVV10": -1.257, "optB88-vdW": -1.141, "RPBE": -1.119}, "free_energy_at_200_°C": {"rev-vdW-DF2": -1.142, "r²SCAN+rVV10": -1.228, "optB88-vdW": -1.112, "RPBE": -1.091}, "free_energy_at_300_°C": {"rev-vdW-DF2": -1.136, "r²SCAN+rVV10": -1.222, "optB88-vdW": -1.105, "RPBE": -1.084}, "free_energy_at_400_°C": {"rev-vdW-DF2": -1.129, "r²SCAN+rVV10": -1.215, "optB88-vdW": -1.099, "RPBE": -1.078}}, "in_rev-vdW-DF2": {"space_group": "C2/m (12)", "volume_in_Å³_an_atom": 14.75, "shortest_distances_in_Å": {"P–P": 3.386, "P–Ti": 2.408, "Ti–Ti": 2.771}, "structure": {"cell": {"a_Å": 3.386, "b_Å": 7.495, "c_Å": 13.567, "alpha": 104.318, "beta": 90.0, "gamma": 103.054}, "fractional_positions": "Ti 0.0000 0.0000 0.5000; Ti 0.5000 0.0000 0.0000; Ti 0.4294 0.8588 0.3296; Ti 0.5706 0.1412 0.6704; Ti 0.1965 0.3931 0.8072; Ti 0.8035 0.6069 0.1928; Ti 0.2059 0.4118 0.2945; Ti 0.7941 0.5882 0.7055; Ti 0.3393 0.6786 0.5323; Ti 0.6607 0.3214 0.4677; Ti 0.0032 0.0063 0.1625; Ti 0.9968 0.9937 0.8375; Ti 0.1790 0.3580 0.0419; Ti 0.8210 0.6420 0.9581; P 0.1779 0.3559 0.6092; P 0.8221 0.6441 0.3908; P 0.3723 0.7447 0.1038; P 0.6277 0.2553 0.8962; P 0.3699 0.7397 0.8420; P 0.6301 0.2603 0.1580; P 0.0615 0.1230 0.3493; P 0.9385 0.8770 0.6507"}, "phonons": {"atoms_in_the_supercell": 66, "highest_in_cm⁻¹_with_no_LO–TO_splitting": 460, "zero_point_energy_in_eV_an_atom": 0.049, "entropy_at_298_K_in_J/K_a_mole_of_formula_units": 242.8}}, "moments_in_μB": {"r²SCAN+rVV10": {"largest_on_an_atom": 0.17, "net_a_formula_unit": 0.47}}, "doubts": ["Only collinear magnetic orders that fit this cell were searched."], "run_times": ["rev-vdW-DF2 relaxation of a crystal (22 atoms): 38 s on 16 vCPUs (AMD EPYC).", "rev-vdW-DF2 single point, with a search for lower electronic states (22 atoms): 54 s on 16 vCPUs (AMD EPYC).", "r²SCAN+rVV10 single point, with a search for lower electronic states (22 atoms): 240 s on 16 vCPUs (AMD EPYC).", "optB88-vdW single point, with a search for lower electronic states (22 atoms): 67 s on 16 vCPUs (AMD EPYC).", "RPBE single point, with a search for lower electronic states (22 atoms): 57 s on 16 vCPUs (AMD EPYC).", "rev-vdW-DF2 forces for phonopy's finite displacements, in the DFT code (66 atoms): 711 s on 16 vCPUs (AMD EPYC)."]}